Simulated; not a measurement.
{"series": "The size of an interstitial Zn in crystals with a gap, at the charge 0", "what_changes": "the host", "about": "These values are gathered from the members' own records, and the series may have further members that aren't given here. A pair of members is compared in the methods that have both. The methods disagree on it if two put it in opposite orders, each by more than any stated margin, and it's otherwise too close to tell if one is within that margin. Signs are counted likewise. A percentage is null where the mean size is within the margin. Agreement between methods doesn't show that they're right.", "quantities": [{"quantity": "the relaxation volume, in Å³", "methods_and_checks": ["Plane-wave PAW DFT, from supercells' stresses, with each method on its own lattice. Against measurements, and as a share of their mean size, HSE06 missed the volumes of 12 dopants in Si, Ge, GaAs and diamond by 20% on average, the pressure shifts of 16 levels in Si, Ge, GaAs and InP by 19%, and the traceless dipoles of 6 defects in Si and diamond by 26%, with every clear sign right. Most of those levels' shifts are largely the band's own. No other host was checked, and so no oxide or nitride."], "members": [{"member": "SiGe ordered as zinc blende", "HSE06": 13.9, "DD-r²SCAN": 13.2, "r²SCAN": 13.2}, {"member": "silicon", "HSE06": 10.3, "DD-r²SCAN": 9.6, "r²SCAN": 9.3}], "agreement": {"margin": 0.7, "all methods": {"on_each_member's_sign": {"agree": 2, "disagree": 0}, "on_each_pair's_order": {"agree": 1, "disagree": 0}}, "DD-r²SCAN against HSE06": {"on_each_member's_sign": {"agree": 2, "disagree": 0}, "on_each_pair's_order": {"agree": 1, "disagree": 0}, "mean_difference": -0.7, "mean_absolute_difference_as_percent_of_the_mean_size": 5.8, "mean_absolute_difference_in_changes_between_members_as_percent_of_their_mean_size": 0.0}, "r²SCAN against HSE06": {"on_each_member's_sign": {"agree": 2, "disagree": 0}, "on_each_pair's_order": {"agree": 1, "disagree": 0}, "mean_difference": -0.85, "mean_absolute_difference_as_percent_of_the_mean_size": 7.0, "mean_absolute_difference_in_changes_between_members_as_percent_of_their_mean_size": 8.3}}}]}